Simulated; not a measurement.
{"formula": "Rh2TaSi", "space_group": "I4/mmm", "property": "plasma frequency and Fermi velocity", "method": {"name": "r²SCAN", "program": "The DFT code and BoltzTraP2 26.3.1", "known_error": "In our tests on 28 metals, its plasma frequencies missed the measured ones by 13% in the median and were mostly too high, most of all in the magnets Fe and FeSn, at 1.7 and 2.6 times the measured."}, "notes": ["BoltzTraP2 interpolated the bands from 301 irreducible k-points. The sums over the Fermi surface are at 300 K, without spin–orbit coupling. The plasma frequency is Drude's, unscreened. All electrons are taken to have one mean free path λ, which isn't calculated. Correlations that make electrons heavier are left out."], "structure": {"cell": {"a": 3.881, "c": 7.579}, "sites": [["Rh", "4d", 0, 0.5, 0.25], ["Ta", "2a", 0, 0, 0], ["Si", "2b", 0, 0, 0.5]], "relaxed_in": "r²SCAN", "starting_structure": "a guess, made by putting other elements into a known structure and scaling its cell"}, "values": {"plasma_frequency_eV": 4.47, "rms_fermi_velocity_1e5_m_per_s": 4.4, "resistivity_times_mean_free_path_1e-16_ohm_m2": 12.0, "lowest_plasma_frequency_eV": 4.34, "highest_plasma_frequency_eV": 4.71, "resistivity_times_mean_free_path_along_best_axis_1e-16_ohm_m2": 11.2, "resistivity_times_mean_free_path_along_worst_axis_1e-16_ohm_m2": 13.9}, "ground_state": {"method": "r²SCAN", "program": "dft", "energy_above_hull_meV_per_atom": 159, "magnetic_order": "none"}, "notes_on_the_results": {"notes": ["The plasma frequency is 4.34 eV in the ab plane and 4.71 along c, with a root mean square of 4.47. On their own k-mesh, these sums have 0.56 states per eV and atom at the Fermi level.", "The resistivity times λ is 11.2 × 10⁻¹⁶ Ω m² in the ab plane and 13.9 along c, with a harmonic mean of 12.0."]}, "run_times": {"this_property": ["r²SCAN single point with band energies, 3 runs (4 atoms, 800 k-points): from 8 s (bands at 163 k-points) to 13 s (bands at 320 k-points) on 4 vCPUs (AMD EPYC), summing to 31 s.", "BoltzTraP2, band interpolation and Boltzmann transport, 2 runs (4 atoms, 4 bands): 7 s (163 irreducible k-points) and 7 s (301 irreducible k-points) on 4 vCPUs (AMD EPYC).", "Together these used 3.0 vCPU-minutes."]}}